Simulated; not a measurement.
{"series": "Adsorption of the hydrides of Si, P, S and Cl on amorphous SiO₂ with 4.1 F per nm²", "what_changes": "the element", "about": "These values are gathered from the members' own records, and the series may have further members that aren't given here. A pair of members is compared in the methods that have both. The methods disagree on it if two put it in opposite orders, each by more than any stated margin, and it's otherwise too close to tell if one is within that margin. Signs are counted likewise. A percentage is null where the mean size is within the margin. Agreement between methods doesn't show that they're right.", "quantities": [{"quantity": "adsorption energy, in eV", "methods_and_checks": ["Plane-wave PAW DFT, with one adsorbate in a periodic slab's cell. A learned potential proposed the poses, r²SCAN+rVV10 relaxed the best, and the other functionals took its lowest structure, which they relaxed again on metals and left as it was elsewhere, so another form may be lower in them. Each value is for the lowest structure found in which the adsorbate stays whole, counted from the clean slab and the free adsorbate, and is negative for binding. A member that reacted in every start, or in effect in its lowest structure, is missing. Reactions weren't searched for and no barrier was calculated, so a member with no remark on a lower product may be only metastable too. Members can also differ in their cell, as each one's coverage shows, and unlike surfaces in their slab's thickness and in how fully they're ended."], "members": [{"member": "SiH4", "note": "0.7 per nm²; no bond to the surface, reaching below the outermost atoms; counted from a metastable form of the clean slab; its class is unchecked against measurements", "r²SCAN+rVV10": -0.27, "rev-vdW-DF2": -0.26, "RPBE-D3": -0.26, "HSE06-D3": -0.37, "ωB97M-V": -0.31}, {"member": "PH3", "note": "0.7 per nm²; no bond to the surface, reaching below the outermost atoms; counted from a metastable form of the clean slab; its class is unchecked against measurements", "r²SCAN+rVV10": -0.28, "rev-vdW-DF2": -0.26, "RPBE-D3": -0.26, "HSE06-D3": -0.36, "ωB97M-V": -0.31}, {"member": "H2S", "note": "0.7 per nm²; no bond to the surface, reaching below the outermost atoms; counted from a metastable form of the clean slab; its class is unchecked against measurements", "r²SCAN+rVV10": -0.29, "rev-vdW-DF2": -0.26, "RPBE-D3": -0.27, "HSE06-D3": -0.35, "ωB97M-V": -0.31}, {"member": "HCl", "note": "0.7 per nm²; hydrogen-bonded, reaching below the outermost atoms; counted from a metastable form of the clean slab; its class is unchecked against measurements", "r²SCAN+rVV10": -0.28, "rev-vdW-DF2": -0.26, "RPBE-D3": -0.26, "HSE06-D3": -0.31, "ωB97M-V": -0.28}], "agreement": {"margin": 0.05, "all methods": {"on_each_member's_sign": {"agree": 4, "disagree": 0}, "on_each_pair's_order": {"agree": 0, "disagree": 0, "too_close_to_tell": 6}}, "rev-vdW-DF2 against r²SCAN+rVV10": {"on_each_member's_sign": {"agree": 4, "disagree": 0}, "on_each_pair's_order": {"agree": 0, "disagree": 0, "too_close_to_tell": 6}, "mean_difference": 0.02, "mean_absolute_difference_as_percent_of_the_mean_size": 7.1, "mean_absolute_difference_in_changes_between_members_as_percent_of_their_mean_size": null}, "RPBE-D3 against r²SCAN+rVV10": {"on_each_member's_sign": {"agree": 4, "disagree": 0}, "on_each_pair's_order": {"agree": 0, "disagree": 0, "too_close_to_tell": 6}, "mean_difference": 0.0175, "mean_absolute_difference_as_percent_of_the_mean_size": 6.2, "mean_absolute_difference_in_changes_between_members_as_percent_of_their_mean_size": null}, "HSE06-D3 against r²SCAN+rVV10": {"on_each_member's_sign": {"agree": 4, "disagree": 0}, "on_each_pair's_order": {"agree": 0, "disagree": 0, "too_close_to_tell": 6}, "mean_difference": -0.0675, "mean_absolute_difference_as_percent_of_the_mean_size": 24.1, "mean_absolute_difference_in_changes_between_members_as_percent_of_their_mean_size": null}, "ωB97M-V against r²SCAN+rVV10": {"on_each_member's_sign": {"agree": 4, "disagree": 0}, "on_each_pair's_order": {"agree": 0, "disagree": 0, "too_close_to_tell": 6}, "mean_difference": -0.0225, "mean_absolute_difference_as_percent_of_the_mean_size": 8.0, "mean_absolute_difference_in_changes_between_members_as_percent_of_their_mean_size": null}}}]}